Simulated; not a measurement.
{"material": "P4/nmm ThOSe(001) on F-43m TiCoSb(100)", "family": "junctions of semiconductors and insulators", "design": {"substrate": "TiCoSb", "film": "ThOSe", "fit": 1}, "method": "One abrupt interface between two stoichiometric slabs in vacuum, at 0 K, with the film strained to the substrate. Indices are on the axes of each space group's standard setting. Each crystal was relaxed beforehand in r²SCAN+rVV10 in VASP. The learned potential PET-MAD ranked its faces and endings, and with D3 chose the arrangement, and but for magnetic metals and some other magnets set the film's thinning and inner displacements and each slab's far face, which DFT holds as they are. r²SCAN+rVV10 in our DFT code (PAW, 480 eV, dipole correction) relaxed up to 6 Å on each side of the interface, and the same atoms of each slab alone, for up to three pairs of endings. The values are those of the pair with the highest work of separation less the cost of its two cuts, which is the potential's less what the bare slabs gain in DFT. Band edges are those of the unstrained bulk crystals in HSE06, plus any spin–orbit shift from r²SCAN in VASP, lined up by the atoms' potentials in each slab's middle, and followed to the interface along any field there.", "check_against_measurements": {"summary": "The valence offsets were compared with published measurements on 103 pairs, whatever face was measured, and the conduction offsets on 40, many of them derived from measured gaps. They were 0.91 and 0.93 eV off (root mean square). Half of the valence offsets were within 0.38 eV, but 19 missed by over 1 eV, and the worst by 3.9 eV. Sorted afterwards, those with a face that is said to be made neutral by a partly filled plane, or with a warning of a field, did no better than predicting no change, and those with a gap of over 6 eV were about 1.2 eV off. The work and the dipole are unchecked. About a fifth of the library was added after this comparison: most of its magnets, ordered alloys and semimetals, every crystal of over 24 atoms, and those with Pr, Nd or a noble gas.", "properties": {"valence offset": {"bar": "missed, with a mean error in a change of 0.92 eV, against a bar of 0.35 and 1.76 for predicting no change", "least_change_taken_as_resolved": "0.95 eV"}, "conduction offset": {"bar": "missed, with a mean error in a change of 0.70 eV, against a bar of 0.35 and 1.42 for predicting no change", "least_change_taken_as_resolved": "0.95 eV"}}}, "known_limit": "Our DFT code often warns that a k-mesh, which is shifted off Γ, lacks the crystal's symmetry. For 107 bulk crystals with that warning, the HSE06 gaps were within 0.1 eV of VASP's. Its effect on the slabs is untested.", "warnings": ["Nothing tests how far the two crystals would react in time, or whether this interface could be grown. Other faces, endings or oxygen contents can give very different values."], "caution": "Some of these results are doubtful; see the notes after them.", "substrate": {"formula": "TiCoSb", "space_group": "F-43m", "lattice_lengths_A": [5.84, 5.84, 5.84], "face": "(100)", "cells_in_the_ending": 2, "outer_planes_before_relaxing": "Co, Ti₂Sb₂ at 1.5 Å, Co₂ at 2.9 Å", "on_the_relaxed_bare_face": "each element's outermost atom lies at a depth of 0.0 Å for Co, 1.0 Å for Sb and 1.2 Å for Ti", "hse06_gap_eV": 1.4, "r2scan_rvv10_gap_without_spin_orbit_coupling_eV": 1.21, "spin_orbit_coupling_included": true, "bare_ionisation_energy_eV": 4.63, "bare_electron_affinity_eV": 3.23}, "film": {"formula": "ThOSe", "space_group": "P4/nmm", "lattice_lengths_A": [4.03, 4.03, 7.042], "face": "(001)", "cells_in_the_ending": 1, "outer_planes_before_relaxing": "Se, Th at 1.2 Å, O₂ at 2.5 Å", "on_the_relaxed_bare_face": "each element's outermost atom lies at a depth of 0.0 Å for Se, 1.3 Å for Th and 2.5 Å for O", "note": "The lattice lengths are the unstrained crystal's, and the bare levels the strained film's.", "hse06_gap_eV": 1.31, "r2scan_rvv10_gap_without_spin_orbit_coupling_eV": 1.17, "spin_orbit_coupling_included": true, "bare_ionisation_energy_eV": 6.34, "bare_electron_affinity_eV": 5.03}, "fit": "2 cells of ThOSe(001) on 2 of TiCoSb(100), with [1-10] along [001], in 34.1 Å² and 96 atoms; the film is strained by +2.5% and +2.5% in the plane and −2.3% along its normal", "values": {"valence_offset_eV": -0.7, "conduction_offset_eV": -0.78, "work_of_separation_J_per_m2": 2.17, "shortest_distance_across_A": 2.4, "interface_dipole_eV": 1.01, "alignment": "staggered (type II), with the lower conduction edge in ThOSe and the higher valence edge in TiCoSb"}, "standard_errors": {}, "definitions": {"valence_offset_eV": "The film's valence edge less the substrate's.", "conduction_offset_eV": "The film's conduction edge less the substrate's.", "work_of_separation_J_per_m2": "The energy to part the interface into two relaxed slabs, with the film still strained.", "shortest_distance_across_A": "The shortest distance between an atom of the substrate and one of the film.", "interface_dipole_eV": "How far joining raises the film's levels against the substrate's, from where a common vacuum level puts them."}, "search": ["the learned potential PET-MAD, with D3's dispersion, relaxed 32 placings, and has a work of separation of 2.06 J/m² for this one", "TiCoSb(100) is made neutral by a partly filled outer plane, and ends, before relaxing and in 2 cells of its face, in Co, Ti₂Sb₂ at 1.5 Å, Co₂ at 2.9 Å", "ThOSe ends, before relaxing and in one cell of its face, in Se, Th at 1.2 Å, O₂ at 2.5 Å"], "other_endings": [], "bonding": "shortest distance across 2.40 Å (Se–Co, the film's atom first); contacts within 1.17 times their covalent radii and 0.7 Å of both atoms' shortest: Se–Co 5.9 per nm² at 2.40 Å, Se–Ti 5.9 per nm² at 2.59 Å, Th–Sb 5.9 per nm² at 3.71 Å", "structure": {"cell_A": [[4.129, 4.129, 0.0], [-4.129, 4.129, 0.0], [0.0, 0.0, 64.0]], "symbols": "Co Ti Sb Ti Sb Co Co Ti Sb Ti Sb Co Co Ti Sb Ti Sb Co Co Ti Sb Ti Sb Co Co Ti Sb Ti Sb Co Co Ti Sb Ti Sb Co Co Ti Sb Ti Sb Co Co Ti Sb Ti Sb Co Se Th O O Th Se Se Th O O Th Se Se Th O O Th Se Se Th O O Th Se Se Th O O Th Se Se Th O O Th Se Se Th O O Th Se Se Th O O Th Se", "substrate_atoms": 48, "positions_from_the_learned_potential_A": [[0.0, 6.2, 7.2], [-1.87, 6.2, 8.48], [-0.0, 3.93, 8.23], [1.87, 6.2, 8.48], [-0.0, 0.21, 8.23], [-2.07, 4.13, 9.82], [2.06, 4.13, 9.82], [-4.13, 4.13, 11.23], [2.06, 6.19, 11.3], [0.0, 4.13, 11.23], [-2.06, 6.19, 11.3], [0.0, 6.19, 12.72], [0.0, 2.06, 12.72], [-2.06, 6.19, 14.18], [0.0, 4.13, 14.18], [2.06, 6.19, 14.18], [0.0, 0.0, 14.18], [-2.06, 4.13, 15.64], [2.06, 4.13, 15.64], [-0.0, 0.0, 17.1], [2.06, 6.19, 17.1], [0.0, 4.13, 17.1], [-2.06, 6.19, 17.1], [0.0, 6.19, 18.56], [0.0, 2.06, 18.56], [2.06, 2.06, 20.02], [0.0, 4.13, 20.02], [-2.06, 2.06, 20.02], [0.0, 0.0, 20.02], [-2.06, 4.13, 21.48], [2.06, 4.13, 21.48], [-0.0, 0.0, 22.94], [-2.06, 2.06, 22.94], [0.0, 4.13, 22.94], [2.06, 2.06, 22.94], [0.0, 6.19, 24.4], [0.0, 2.06, 24.4], [2.06, 2.06, 25.86], [-0.0, 4.13, 25.84], [-2.06, 2.06, 25.86], [-0.0, 8.25, 25.84], [-2.07, 4.13, 27.31], [2.07, 4.13, 27.31], [-0.0, 0.04, 28.71], [1.98, 6.2, 28.79], [-0.0, 4.1, 28.72], [-1.99, 6.19, 28.79], [-0.0, 2.07, 30.11], [-2.07, 2.07, 56.8], [0.0, 4.13, 55.56], [-2.06, 4.13, 54.32], [0.0, 2.07, 54.32], [-2.06, 2.07, 53.05], [0.0, 4.13, 51.88], [-2.06, 2.07, 49.95], [0.0, 4.13, 48.76], [-2.06, 4.13, 47.47], [0.0, 2.07, 47.48], [-2.06, 2.07, 46.19], [0.0, 4.13, 45.0], [-2.06, 2.07, 43.07], [0.0, 4.13, 41.88], [-2.06, 4.13, 40.59], [0.0, 2.07, 40.6], [-2.06, 2.07, 39.31], [0.0, 4.13, 38.12], [-2.06, 2.07, 36.19], [0.0, 4.15, 35.06], [-2.06, 4.13, 33.75], [0.0, 2.07, 33.74], [-2.03, 2.07, 32.52], [0.01, 4.16, 31.3], [2.06, 2.07, 56.8], [0.0, 0.0, 55.56], [2.07, 4.13, 54.32], [0.0, 6.19, 54.32], [-2.06, 6.2, 53.05], [-4.13, 4.13, 51.88], [2.07, 2.07, 49.95], [-4.13, 4.13, 48.76], [2.07, 4.13, 47.47], [0.0, 6.2, 47.48], [-2.06, 6.2, 46.19], [-4.13, 4.13, 45.0], [2.07, 2.07, 43.07], [-4.13, 4.13, 41.88], [2.07, 4.13, 40.59], [0.0, 6.2, 40.6], [-2.06, 6.2, 39.31], [-4.13, 4.13, 38.12], [2.07, 2.07, 36.19], [0.0, 8.24, 35.06], [2.07, 4.13, 33.75], [0.01, 6.2, 33.71], [2.03, 2.06, 32.52], [0.0, 8.23, 31.29]], "relaxed_positions_A": [[0.0, 6.2, 7.2], [-1.87, 6.2, 8.48], [-0.0, 3.93, 8.23], [1.87, 6.2, 8.48], [-0.0, 0.21, 8.23], [-2.07, 4.13, 9.82], [2.06, 4.13, 9.82], [-4.13, 4.13, 11.23], [2.06, 6.19, 11.3], [0.0, 4.13, 11.23], [-2.06, 6.19, 11.3], [0.0, 6.19, 12.72], [0.0, 2.06, 12.72], [-2.06, 6.19, 14.18], [0.0, 4.13, 14.18], [2.06, 6.19, 14.18], [0.0, 0.0, 14.18], [-2.06, 4.13, 15.64], [2.06, 4.13, 15.64], [0.0, 0.0, 17.1], [2.06, 6.19, 17.1], [0.0, 4.13, 17.1], [-2.06, 6.19, 17.1], [0.0, 6.19, 18.56], [0.0, 2.06, 18.56], [2.06, 2.06, 20.02], [0.0, 4.13, 20.02], [-2.06, 2.06, 20.02], [0.0, 0.0, 20.02], [-2.06, 4.13, 21.48], [2.06, 4.13, 21.48], [0.0, 0.0, 22.94], [-2.06, 2.06, 22.94], [0.0, 4.13, 22.94], [2.06, 2.06, 22.94], [0.0, 6.19, 24.4], [0.0, 2.06, 24.4], [2.06, 2.06, 25.87], [0.0, 4.13, 25.85], [-2.06, 2.06, 25.87], [0.0, 8.25, 25.85], [-2.06, 4.13, 27.31], [2.06, 4.13, 27.31], [0.0, 0.01, 28.74], [2.0, 6.19, 28.82], [0.0, 4.12, 28.74], [-2.0, 6.19, 28.82], [0.0, 2.07, 30.13], [-2.07, 2.07, 56.86], [-0.0, 4.13, 55.61], [-2.06, 4.13, 54.37], [0.0, 2.06, 54.38], [-2.06, 2.07, 53.1], [0.0, 4.13, 51.93], [-2.06, 2.07, 50.01], [0.0, 4.13, 48.81], [-2.06, 4.13, 47.53], [0.0, 2.06, 47.53], [-2.06, 2.06, 46.24], [0.0, 4.13, 45.05], [-2.06, 2.07, 43.13], [0.0, 4.13, 41.93], [-2.06, 4.13, 40.65], [0.0, 2.06, 40.65], [-2.06, 2.06, 39.36], [0.0, 4.13, 38.17], [-2.06, 2.07, 36.25], [0.0, 4.14, 35.09], [-2.06, 4.13, 33.81], [0.0, 2.07, 33.77], [-2.03, 2.07, 32.53], [0.0, 4.14, 31.33], [2.06, 2.07, 56.86], [-0.0, -0.0, 55.61], [2.07, 4.13, 54.37], [0.0, 6.19, 54.38], [-2.06, 6.19, 53.1], [-4.13, 4.13, 51.93], [2.07, 2.07, 50.01], [-4.13, 4.13, 48.81], [2.07, 4.13, 47.53], [0.0, 6.19, 47.53], [-2.06, 6.19, 46.24], [-4.13, 4.13, 45.05], [2.07, 2.07, 43.13], [-4.13, 4.13, 41.93], [2.07, 4.13, 40.65], [0.0, 6.19, 40.65], [-2.06, 6.19, 39.36], [-4.13, 4.13, 38.17], [2.07, 2.07, 36.25], [0.0, 8.25, 35.09], [2.07, 4.13, 33.81], [0.0, 6.19, 33.76], [2.03, 2.07, 32.53], [0.0, 8.25, 31.33]], "largest_force_eV_per_A": 0.031}, "notes_on_the_results": {"warnings": ["Alone, the slab of TiCoSb has states deep in its gap, as a face that isn't fully reconstructed does. Its bare levels, the dipole and the work may therefore be far from a real surface's, and so may the line-up where the crystals hardly bond.", "The joined cell has next to no gap in r²SCAN, so the offsets depend on how the states there are filled."]}, "run_times": ["structure search with the learned potential PET-MAD and D3 (96 atoms): 152 s on 16 vCPUs (AMD EPYC).", "r²SCAN+rVV10 potentials and edges of a bulk crystal in our DFT code, 2 runs (3 to 6 atoms): 6 to 10 s each on 16 vCPUs (AMD EPYC, Intel Xeon).", "HSE06 band edges of a bulk crystal in our DFT code, 2 runs (3 to 6 atoms): 9 s each on 16 vCPUs (AMD EPYC).", "r²SCAN+rVV10 relaxation of a slab in our DFT code, 3 runs (48 to 96 atoms): 130 to 804 s each on 16 vCPUs (AMD EPYC, Intel Xeon).", "r²SCAN+rVV10 single point of a slab in our DFT code, 3 runs (48 to 96 atoms): 37 to 384 s each on 16 vCPUs (AMD EPYC, Intel Xeon)."]}